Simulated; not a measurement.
{"formula": "Li2(OH)At", "space_group": "Pnma", "property": "relaxed structure and formation energy", "method": {"name": "r²SCAN", "program": "our DFT code", "known_error": "On compounds other than oxides and halides in our tests, it missed measured formation enthalpies by 0.06 eV per atom and volumes by 1.6% on average."}, "notes": ["The values with spin–orbit coupling rest on a further run, with no atom moved. All the others leave it out. In our tests on six compounds, our DFT code and VASP differed by 0.01 eV per atom on average in the coupling's effect on the formation energy.", "The hull is built from a list of measured and predicted phases of these elements, in the same method. Most of those were relaxed by a learned potential and then loosely by DFT, which in a few left the potential's cell as it was.", "The formation energy leaves out zero-point energy, which matters with so much hydrogen.", "Our list of phases has no other structure of this formula, so none was compared.", "Nearly all the compounds of At from which the hull is built are copies of like elements' compounds, so a missing competing phase is likelier than usual.", "Spin–orbit coupling, left out unless a result names it, is strong in At. In our r²SCAN tests it raised four astatides' formation energies by 0.2 eV per At atom, lowered KAtF₄'s by as much, and narrowed the astatides' gaps by up to 0.9 eV.", "Astatine has no stable isotope, so this crystal is radioactive.", "The gap in r²SCAN is typically 20 to 30% too narrow, by our tests.", "With spin–orbit coupling a gap in r²SCAN is usually too narrow, so it needn't be nearer the real one than the gap without."], "structure": {"cell": {"a": 10.522, "b": 5.583, "c": 6.885}, "sites": [["Li", "8d", 0.1077, 0.0008, 0.0586], ["O", "4c", 0.4809, 0.25, 0.4223], ["H", "4c", 0.4511, 0.25, 0.2892], ["At", "4c", 0.3315, 0.25, 0.92]], "relaxed_in": "r²SCAN", "before_relaxation": {"source": "a guess, made by putting other elements into another crystal's structure, with its cell estimated from like compounds, by learned potentials and a fit to DFT's volumes", "space_group": "Pnma", "cell": {"a": 10.566, "b": 5.624, "c": 6.818}, "sites": [["Li", "8d", 0.1106, 0.0005, 0.0438], ["O", "4c", 0.4862, 0.25, 0.4209], ["H", "4c", 0.4685, 0.25, 0.2816], ["At", "4c", 0.3427, 0.25, 0.9239]]}}, "values": {"formation_energy_eV_per_atom": -1.479, "energy_above_hull_meV_per_atom": 0, "band_gap_eV": 3.95, "gap_is_direct": false, "least_direct_gap_eV": 3.97, "density_g_per_cm3": 3.96, "volume_Å3_per_atom": 20.22, "magnetic_order": "none", "formation_energy_with_spin_orbit_eV_per_atom": -1.431, "band_gap_with_spin_orbit_eV": 3.18, "least_direct_gap_with_spin_orbit_eV": 3.18, "dimensions_of_bonding": 3, "is_polar": false, "nearest_neighbours_Å": {"O–H": 0.97, "Li–O": 1.93, "H–At": 2.84}, "neighbours": {"Li": "2 O at 1.93 Å (103° apart), 3 Li (1 at 2.41, 1 at 2.78 and 1 at 2.80 Å) and 2 At at 2.90 and 2.93 Å [LiO₂At₂ tetrahedron, angles 100 to 126°]", "O": "1 H at 0.97 Å and 4 Li at 1.93 Å", "H": "1 O at 0.97 Å", "At": "1 H at 2.84 Å and 4 Li (2 at 2.90 and 2 at 2.93 Å)"}, "lowest_mixture_of_other_formulas": [{"formula": "LiOH", "space_group": "P4_2/mbc", "share_of_atoms": 0.6, "formation_energy_eV_per_atom": -1.644, "structure_is_from": "our own calculations"}, {"formula": "LiAt", "space_group": "P6_3mc", "share_of_atoms": 0.4, "formation_energy_eV_per_atom": -1.168, "structure_is_by_analogy": true}], "energy_above_that_mixture_meV_per_atom": -26}, "notes_on_the_results": {"notes": ["DFT reaches this structure both by itself and after a learned potential has taken the relaxation's first steps. No distortion of lower symmetry was looked for, except any that an order of spins or orbitals brings, so the crystal may be unstable against one.", "The formation energy is relative to bcc Li, O₂ molecules, H₂ molecules and solid At₂ (a calculated form, as the solid has never been made).", "The relaxed crystal is itself among the listed phases, one built by analogy with a form of Li₂OHI.", "No moments survive from a start with parallel spins.", "The band gap is indirect, from the zone-boundary point k = (0, 0.5, 0.5) to Γ. The least direct gap lies at Γ. Here k is in the reciprocal axes of the conventional cell."]}, "run_times": {"relaxation_and_ground_state": ["The learned potential PET-MAD, first guess at the structure, which DFT may not use (20 atoms): 13 s on 4 vCPUs (AMD EPYC).", "Our DFT code, r²SCAN single point, 4 runs (20 atoms): from 12 s (18 k-points) to 42 s (24 k-points, spin-polarised) on 4 vCPUs (Intel Xeon), summing to 2.1 min.", "Our DFT code, r²SCAN relaxation (20 atoms, 24 k-points, 19 steps): 82 s on 16 vCPUs (Intel Xeon).", "Our DFT code, r²SCAN relaxation (20 atoms, 18 k-points, 7 steps): 82 s on 4 vCPUs (Intel Xeon).", "Our DFT code, r²SCAN single point with band energies (20 atoms, 24 k-points, bands at 53 k-points): 20 s on 16 vCPUs (Intel Xeon).", "Our DFT code, r²SCAN single point with band energies (20 atoms, 24 k-points, bands at 8 k-points): 25 s on 4 vCPUs (Intel Xeon).", "Our DFT code, r²SCAN+SOC single point with band energies, 2 runs (20 atoms, 18 k-points): 99 s (bands at 12 k-points) and 6.0 min (with a search for the band edges over many further k-points) on 16 vCPUs (Intel Xeon).", "Together these used 2.8 vCPU-hours."]}}